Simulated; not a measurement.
{"title": "Electromigration through the bulk of TiSi: activation energies and diffusion coefficients", "crystal": {"formula": "TiSi", "structure": "FeB type", "space group": "Pnma (62)", "r²SCAN conventional cell's edges in Å, and its angles": [6.506, 3.631, 4.99, 90.0, 90.0, 90.0]}, "method": "Plane-wave PAW DFT in our DFT code, in a periodic cell of 96 sites, at the perfect crystal's lattice at 0 K, with no spin–orbit coupling or zero-point energy. The learned potential PET-MAD proposed the starting structures, and gives none of the values. Structures and vibrations are r²SCAN's, without spin, with 0.25 eV of Gaussian smearing and k-points about 0.21 Å⁻¹ apart. Energies are single points on an interpolated mesh that is three times as fine, extrapolated from 0.15 eV of smearing to none, each with a search for lower electronic and magnetic states at 0.31 Å⁻¹. PBEsol and RPBE take those structures, scaled to their own volumes of the crystal. The smooth cutoff's middle is 360 eV in r²SCAN and 360 eV in the others. Each energy is corrected to zero pressure, by r²SCAN's stress and bulk modulus. Saddles are from climbing-image elastic bands, and each carrier counts only the lowest routes that were found.", "lab_check": "This method missed its lab check. The main method differed from the measured values of 12 energies of vacancies' formation and migration by 12% on average; 5 elements' activation energies of self-diffusion by 3% on average; 5 elements' diffusion coefficients at high temperatures by a factor of 6.9 on average (all too low); 7 tracers' activation energies in compounds by 27% on average (5 too high); and 4 tracers' diffusion coefficients in compounds by a factor of 110 on average (all too low). Those are in Al, Co, Cu, Mo, MoSi2, Ni2Si, Ni3Al, NiAl, TiAl and W, and we found no firm value for Ru, Rh or Ir. Only the compounds' tracers were outside our limits. Compounds were taken as exactly stoichiometric, though a slight excess of one element can move their energies by more than these misses.", "our_tests": "In r²SCAN, in five or six crystals of high symmetry, cells of over twice the size moved 24 single defects' formation energies by 2% on average (0.13 eV at most), and 10 vacancies' barriers by 2% (0.08 eV). One of those cells' 9 searches for an interstitial missed its lowest form, by 0.2 eV. Denser k-points moved such energies by under 1% on average, and prefactors by up to threefold. A second search, on another potential, repeated 20 of 20 defects' barriers, and VASP's single points differed on 13 by under 1% on average (0.04 eV at most). A search can still miss a lower form or route. ", "about": "A current moves atoms by biasing their diffusion, and this gives that diffusion through the bulk, from the listed carriers alone. Their walks' count of parallel paths can be threefold off. A narrow line's surfaces and boundaries are usually faster. An activation energy is the slope of an Arrhenius plot at 300 °C, and includes the carrier's formation. An element's D is its drift speed under a unit force on its atoms, times kT. It counts only net transport. Cycles that swap like atoms add nothing to it, so a tracer can diffuse many times faster, with a lower activation energy. The faster element's drift first changes the composition, while a void needs whole formula units to leave, whose D is that with the composition kept. The divacancy has one vacancy of each element, and an antisite's vacancy is on the sites that the antisite has joined. Defects are dilute and in equilibrium, which a real film may be far from at 400 °C or less. All methods take their entropies from r²SCAN's classical harmonic vibrations, with any under 1.0 THz raised to that, and with an even thermal expansion to first order. Electrons' and spins' entropies are left out. A compound's formation energies are effective ones: the slope of the Arrhenius plot of a defect's number at 300 °C, at a fixed composition, which is about zero for the defect that holds an excess. An excess of either element is held in solution, though a real crystal may shed it as another phase. The temperatures stand for a working chip, an accelerated test and the hottest step in making its wiring, at zero pressure. The current's force isn't calculated here.", "carriers that rest as other defects, in r²SCAN": {"Si antisite with a vacancy": "2 × Ti vacancy and Si interstitial"}, "by composition": {"stoichiometric": {"along a": {"each carrier's activation energy at its limiting saddle, eV": {"Si vacancy": {"r²SCAN": 5.23, "PBEsol": 5.2, "RPBE": 4.72}, "Ti vacancy": {"r²SCAN": 5.84, "PBEsol": 5.94, "RPBE": 5.38}, "Si antisite with a vacancy": {"r²SCAN": 9.05, "PBEsol": 8.9, "RPBE": 8.23}, "Ti antisite with a vacancy": {"r²SCAN": 7.96, "PBEsol": 7.86, "RPBE": 7.27}, "divacancy": {"r²SCAN": 5.8, "PBEsol": 5.74, "RPBE": 5.21}, "Si interstitial": {"r²SCAN": 5.11, "PBEsol": 4.84, "RPBE": 4.65}}, "Si": {"set mainly, in r²SCAN at 300 °C, by the": "Si interstitial", "activation energy, eV": {"r²SCAN": 5.12, "PBEsol": 4.84, "RPBE": 4.66, "spread": "0.45 eV, or 9% of their mean size"}, "r²SCAN prefactor, cm²/s": 4.0, "r²SCAN activation volume, in atoms' volumes": 0.44, "log10 of D, in cm²/s": {"100 °C": {"r²SCAN": -68.5, "PBEsol": -64.9, "RPBE": -62.2, "spread": 6.3}, "300 °C": {"r²SCAN": -44.4, "PBEsol": -42.1, "RPBE": -40.3, "spread": 4.1}, "400 °C": {"r²SCAN": -37.7, "PBEsol": -35.7, "RPBE": -34.2, "spread": 3.5}}}, "Ti": {"set mainly, in r²SCAN at 300 °C, by the": "divacancy", "activation energy, eV": {"r²SCAN": 5.81, "PBEsol": 5.71, "RPBE": 5.19, "spread": "0.61 eV, or 11% of their mean size"}, "r²SCAN prefactor, cm²/s": 40.0, "r²SCAN activation volume, in atoms' volumes": 1.5, "log10 of D, in cm²/s": {"100 °C": {"r²SCAN": -76.9, "PBEsol": -76.1, "RPBE": -68.9, "spread": 8.0}, "300 °C": {"r²SCAN": -49.5, "PBEsol": -49.2, "RPBE": -44.4, "spread": 5.1}, "400 °C": {"r²SCAN": -41.9, "PBEsol": -41.7, "RPBE": -37.6, "spread": 4.3}}}, "whole formula units": {"set mainly, in r²SCAN at 300 °C, by the": "divacancy", "activation energy, eV": {"r²SCAN": 5.81, "PBEsol": 5.71, "RPBE": 5.19, "spread": "0.61 eV, or 11% of their mean size"}, "r²SCAN activation volume, in atoms' volumes": 1.5, "log10 of D, in cm²/s": {"100 °C": {"r²SCAN": -76.6, "PBEsol": -75.8, "RPBE": -68.6, "spread": 8.0}, "300 °C": {"r²SCAN": -49.2, "PBEsol": -48.9, "RPBE": -44.1, "spread": 5.1}, "400 °C": {"r²SCAN": -41.6, "PBEsol": -41.4, "RPBE": -37.3, "spread": 4.3}}}}, "along b": {"each carrier's activation energy at its limiting saddle, eV": {"Si vacancy": {"r²SCAN": 3.1, "PBEsol": 3.06, "RPBE": 2.76}, "Ti vacancy": {"r²SCAN": 5.37, "PBEsol": 5.47, "RPBE": 4.94}, "Si antisite with a vacancy": {"r²SCAN": 8.18, "PBEsol": 7.99, "RPBE": 7.38}, "Ti antisite with a vacancy": {"r²SCAN": 6.38, "PBEsol": 6.24, "RPBE": 5.81}, "divacancy": {"r²SCAN": 5.15, "PBEsol": 5.23, "RPBE": 4.69}, "Si interstitial": {"r²SCAN": 5.94, "PBEsol": 5.78, "RPBE": 5.49}}, "Si": {"set mainly, in r²SCAN at 300 °C, by the": "Si vacancy", "activation energy, eV": {"r²SCAN": 3.1, "PBEsol": 3.06, "RPBE": 2.76, "spread": "0.34 eV, or 11% of their mean size"}, "r²SCAN prefactor, cm²/s": 0.05, "r²SCAN activation volume, in atoms' volumes": 0.82, "log10 of D, in cm²/s": {"100 °C": {"r²SCAN": -43.3, "PBEsol": -42.7, "RPBE": -38.7, "spread": 4.6}, "300 °C": {"r²SCAN": -28.6, "PBEsol": -28.3, "RPBE": -25.6, "spread": 3.0}, "400 °C": {"r²SCAN": -24.6, "PBEsol": -24.3, "RPBE": -22.0, "spread": 2.6}}}, "Ti": {"set mainly, in r²SCAN at 300 °C, by the": "divacancy", "activation energy, eV": {"r²SCAN": 5.13, "PBEsol": 5.21, "RPBE": 4.68, "spread": "0.53 eV, or 11% of their mean size"}, "r²SCAN prefactor, cm²/s": 1.0, "r²SCAN activation volume, in atoms' volumes": 1.43, "log10 of D, in cm²/s": {"100 °C": {"r²SCAN": -69.3, "PBEsol": -70.4, "RPBE": -63.2, "spread": 7.2}, "300 °C": {"r²SCAN": -45.1, "PBEsol": -45.8, "RPBE": -41.1, "spread": 4.7}, "400 °C": {"r²SCAN": -38.4, "PBEsol": -39.0, "RPBE": -35.0, "spread": 4.0}}}, "whole formula units": {"set mainly, in r²SCAN at 300 °C, by the": "divacancy", "activation energy, eV": {"r²SCAN": 5.13, "PBEsol": 5.21, "RPBE": 4.68, "spread": "0.53 eV, or 11% of their mean size"}, "r²SCAN prefactor, cm²/s": 2.0, "r²SCAN activation volume, in atoms' volumes": 1.43, "log10 of D, in cm²/s": {"100 °C": {"r²SCAN": -69.0, "PBEsol": -70.1, "RPBE": -62.9, "spread": 7.2}, "300 °C": {"r²SCAN": -44.8, "PBEsol": -45.5, "RPBE": -40.8, "spread": 4.7}, "400 °C": {"PBEsol": -38.7, "RPBE": -34.7}}}}, "along c": {"each carrier's activation energy at its limiting saddle, eV": {"Si vacancy": {"r²SCAN": 5.23, "PBEsol": 5.2, "RPBE": 4.72}, "Ti vacancy": {"r²SCAN": 5.84, "PBEsol": 5.94, "RPBE": 5.38}, "Si antisite with a vacancy": {"r²SCAN": 8.46, "PBEsol": 8.41, "RPBE": 7.71}, "Ti antisite with a vacancy": {"r²SCAN": 7.96, "PBEsol": 7.86, "RPBE": 7.27}, "divacancy": {"r²SCAN": 5.82, "PBEsol": 5.87, "RPBE": 5.32}, "Si interstitial": {"r²SCAN": 5.94, "PBEsol": 5.78, "RPBE": 5.49}}, "Si": {"set mainly, in r²SCAN at 300 °C, by the": "Si vacancy", "activation energy, eV": {"r²SCAN": 5.23, "PBEsol": 5.2, "RPBE": 4.72, "spread": "0.50 eV, or 10% of their mean size"}, "r²SCAN prefactor, cm²/s": 2.0, "r²SCAN activation volume, in atoms' volumes": 1.35, "log10 of D, in cm²/s": {"100 °C": {"r²SCAN": -70.2, "PBEsol": -69.9, "RPBE": -63.4, "spread": 6.8}, "300 °C": {"r²SCAN": -45.6, "PBEsol": -45.4, "RPBE": -41.2, "spread": 4.4}, "400 °C": {"r²SCAN": -38.8, "PBEsol": -38.6, "RPBE": -35.0, "spread": 3.8}}}, "Ti": {"set mainly, in r²SCAN at 300 °C, by the": "divacancy", "activation energy, eV": {"r²SCAN": 5.88, "PBEsol": 5.79, "RPBE": 5.28, "spread": "0.60 eV, or 11% of their mean size"}, "r²SCAN prefactor, cm²/s": 40.0, "r²SCAN activation volume, in atoms' volumes": 1.56}, "whole formula units": {"set mainly, in r²SCAN at 300 °C, by the": "divacancy", "activation energy, eV": {"r²SCAN": 5.88, "PBEsol": 5.79, "RPBE": 5.28, "spread": "0.60 eV, or 11% of their mean size"}, "r²SCAN prefactor, cm²/s": 90.0, "r²SCAN activation volume, in atoms' volumes": 1.56}}}, "0.2 at.% more Si": {"along a": {"each carrier's activation energy at its limiting saddle, eV": {"Si vacancy": {"r²SCAN": 7.08, "PBEsol": 6.88, "RPBE": 6.35}, "Ti vacancy": {"r²SCAN": 3.99, "PBEsol": 4.26, "RPBE": 3.76}, "Si antisite with a vacancy": {"r²SCAN": 3.5, "PBEsol": 3.85, "RPBE": 3.36}, "Ti antisite with a vacancy": {"r²SCAN": 13.51, "PBEsol": 12.9, "RPBE": 12.14}, "divacancy": {"r²SCAN": 5.8, "PBEsol": 5.74, "RPBE": 5.21}, "Si interstitial": {"r²SCAN": 3.26, "PBEsol": 3.16, "RPBE": 3.02}}, "Si": {"set mainly, in r²SCAN at 300 °C, by the": "Si interstitial", "activation energy, eV": {"r²SCAN": 3.26, "PBEsol": 3.16, "RPBE": 3.02, "spread": "0.23 eV, or 7% of their mean size"}, "r²SCAN prefactor, cm²/s": 0.008, "r²SCAN activation volume, in atoms' volumes": 0.31, "log10 of D, in cm²/s": {"100 °C": {"r²SCAN": -46.1, "PBEsol": -44.8, "RPBE": -43.0, "spread": 3.1}, "300 °C": {"r²SCAN": -30.8, "PBEsol": -29.9, "RPBE": -28.7, "spread": 2.1}, "400 °C": {"r²SCAN": -26.5, "PBEsol": -25.8, "RPBE": -24.8, "spread": 1.7}}}, "Ti": {"set mainly, in r²SCAN at 300 °C, by the": "Si antisite with a vacancy", "activation energy, eV": {"r²SCAN": 3.51, "PBEsol": 3.88, "RPBE": 3.39, "spread": "0.49 eV, or 14% of their mean size"}, "r²SCAN prefactor, cm²/s": 0.0001, "r²SCAN activation volume, in atoms' volumes": 1.37, "log10 of D, in cm²/s": {"100 °C": {"r²SCAN": -51.3, "PBEsol": -56.0, "RPBE": -49.4, "spread": 6.6}, "300 °C": {"r²SCAN": -34.8, "PBEsol": -37.8, "RPBE": -33.5, "spread": 4.3}, "400 °C": {"r²SCAN": -30.2, "PBEsol": -32.7, "RPBE": -29.0, "spread": 3.7}}}, "whole formula units": {"set mainly, in r²SCAN at 300 °C, by the": "Si antisite with a vacancy", "activation energy, eV": {"r²SCAN": 3.51, "PBEsol": 3.88, "RPBE": 3.39, "spread": "0.49 eV, or 14% of their mean size"}, "r²SCAN prefactor, cm²/s": 0.0002, "r²SCAN activation volume, in atoms' volumes": 1.37, "log10 of D, in cm²/s": {"100 °C": {"r²SCAN": -51.0, "PBEsol": -55.7, "RPBE": -49.1, "spread": 6.6}, "300 °C": {"r²SCAN": -34.5, "PBEsol": -37.5, "RPBE": -33.2, "spread": 4.3}, "400 °C": {"r²SCAN": -29.9, "PBEsol": -32.4, "RPBE": -28.7, "spread": 3.7}}}}, "along b": {"each carrier's activation energy at its limiting saddle, eV": {"Si vacancy": {"r²SCAN": 4.95, "PBEsol": 4.74, "RPBE": 4.39}, "Ti vacancy": {"r²SCAN": 3.52, "PBEsol": 3.79, "RPBE": 3.31}, "Si antisite with a vacancy": {"r²SCAN": 2.63, "PBEsol": 2.94, "RPBE": 2.51}, "Ti antisite with a vacancy": {"r²SCAN": 11.93, "PBEsol": 11.29, "RPBE": 10.68}, "divacancy": {"r²SCAN": 5.15, "PBEsol": 5.23, "RPBE": 4.69}, "Si interstitial": {"r²SCAN": 4.09, "PBEsol": 4.1, "RPBE": 3.87}}, "Si": {"set mainly, in r²SCAN at 300 °C, by the": "Si antisite with a vacancy", "activation energy, eV": {"r²SCAN": 2.67, "PBEsol": 2.97, "RPBE": 2.53, "spread": "0.44 eV, or 16% of their mean size"}, "r²SCAN prefactor, cm²/s": 3e-06, "r²SCAN activation volume, in atoms' volumes": 1.14, "log10 of D, in cm²/s": {"100 °C": {"r²SCAN": -41.6, "PBEsol": -45.8, "RPBE": -39.9, "spread": 5.9}, "300 °C": {"r²SCAN": -29.0, "PBEsol": -31.8, "RPBE": -28.0, "spread": 3.8}, "400 °C": {"r²SCAN": -25.5, "PBEsol": -28.0, "RPBE": -24.7, "spread": 3.3}}}, "Ti": {"set mainly, in r²SCAN at 300 °C, by the": "Si antisite with a vacancy", "activation energy, eV": {"r²SCAN": 2.67, "PBEsol": 2.97, "RPBE": 2.53, "spread": "0.44 eV, or 16% of their mean size"}, "r²SCAN prefactor, cm²/s": 1e-05, "r²SCAN activation volume, in atoms' volumes": 1.14, "log10 of D, in cm²/s": {"100 °C": {"r²SCAN": -41.0, "PBEsol": -45.2, "RPBE": -39.3, "spread": 5.9}, "300 °C": {"r²SCAN": -28.4, "PBEsol": -31.2, "RPBE": -27.4, "spread": 3.8}, "400 °C": {"r²SCAN": -24.9, "PBEsol": -27.4, "RPBE": -24.1, "spread": 3.3}}}, "whole formula units": {"set mainly, in r²SCAN at 300 °C, by the": "Ti vacancy", "activation energy, eV": {"r²SCAN": 3.52, "PBEsol": 3.8, "RPBE": 3.31, "spread": "0.48 eV, or 14% of their mean size"}, "r²SCAN prefactor, cm²/s": 0.0008, "r²SCAN activation volume, in atoms' volumes": 1.2, "log10 of D, in cm²/s": {"100 °C": {"r²SCAN": -50.6, "PBEsol": -54.2, "RPBE": -47.8, "spread": 6.4}, "300 °C": {"r²SCAN": -34.0, "PBEsol": -36.4, "RPBE": -32.2, "spread": 4.2}, "400 °C": {"r²SCAN": -29.4, "PBEsol": -31.4, "RPBE": -27.9, "spread": 3.5}}}}, "along c": {"each carrier's activation energy at its limiting saddle, eV": {"Si vacancy": {"r²SCAN": 7.08, "PBEsol": 6.88, "RPBE": 6.35}, "Ti vacancy": {"r²SCAN": 3.99, "PBEsol": 4.26, "RPBE": 3.76}, "Si antisite with a vacancy": {"r²SCAN": 2.91, "PBEsol": 3.37, "RPBE": 2.84}, "Ti antisite with a vacancy": {"r²SCAN": 13.51, "PBEsol": 12.9, "RPBE": 12.14}, "divacancy": {"r²SCAN": 5.82, "PBEsol": 5.87, "RPBE": 5.32}, "Si interstitial": {"r²SCAN": 4.09, "PBEsol": 4.1, "RPBE": 3.87}}, "Si": {"set mainly, in r²SCAN at 300 °C, by the": "Si antisite with a vacancy", "activation energy, eV": {"r²SCAN": 2.94, "PBEsol": 3.38, "RPBE": 2.86, "spread": "0.52 eV, or 17% of their mean size"}, "r²SCAN prefactor, cm²/s": 6e-06, "r²SCAN activation volume, in atoms' volumes": 1.44, "log10 of D, in cm²/s": {"100 °C": {"r²SCAN": -44.9, "PBEsol": -50.7, "RPBE": -43.8, "spread": 6.9}, "300 °C": {"r²SCAN": -31.1, "PBEsol": -34.8, "RPBE": -30.3, "spread": 4.5}, "400 °C": {"r²SCAN": -27.2, "PBEsol": -30.4, "RPBE": -26.6, "spread": 3.8}}}, "Ti": {"set mainly, in r²SCAN at 300 °C, by the": "Si antisite with a vacancy", "activation energy, eV": {"r²SCAN": 2.94, "PBEsol": 3.38, "RPBE": 2.86, "spread": "0.52 eV, or 17% of their mean size"}, "r²SCAN prefactor, cm²/s": 2e-05, "r²SCAN activation volume, in atoms' volumes": 1.44, "log10 of D, in cm²/s": {"100 °C": {"r²SCAN": -44.3, "RPBE": -43.2}, "300 °C": {"r²SCAN": -30.5, "PBEsol": -34.2, "RPBE": -29.7, "spread": 4.5}, "400 °C": {"r²SCAN": -26.6, "PBEsol": -29.8, "RPBE": -26.0, "spread": 3.8}}}, "whole formula units": {"set mainly, in r²SCAN at 300 °C, by the": "Si interstitial", "shares in that control, as d ln D / d ln(the carrier's rate)": {"Ti vacancy": 0.45, "Si interstitial": 0.55}, "activation energy, eV": {"r²SCAN": 4.05, "PBEsol": 4.1, "RPBE": 3.81, "spread": "0.28 eV, or 7% of their mean size"}, "r²SCAN prefactor, cm²/s": 0.02, "r²SCAN activation volume, in atoms' volumes": 0.87, "log10 of D, in cm²/s": {"100 °C": {"r²SCAN": -56.3, "PBEsol": -56.9, "RPBE": -53.2, "spread": 3.7}, "300 °C": {"r²SCAN": -37.3, "PBEsol": -37.6, "RPBE": -35.3, "spread": 2.3}, "400 °C": {"r²SCAN": -32.0, "PBEsol": -32.2, "RPBE": -30.3, "spread": 1.9}}}}}, "0.2 at.% more Ti": {"along a": {"each carrier's activation energy at its limiting saddle, eV": {"Si vacancy": {"r²SCAN": 3.6, "PBEsol": 3.56, "RPBE": 3.21}, "Ti vacancy": {"r²SCAN": 7.46, "PBEsol": 7.58, "RPBE": 6.89}, "Si antisite with a vacancy": {"r²SCAN": 13.92, "PBEsol": 13.82, "RPBE": 12.76}, "Ti antisite with a vacancy": {"r²SCAN": 3.09, "PBEsol": 2.93, "RPBE": 2.74}, "divacancy": {"r²SCAN": 5.8, "PBEsol": 5.74, "RPBE": 5.21}, "Si interstitial": {"r²SCAN": 6.73, "PBEsol": 6.48, "RPBE": 6.16}}, "Si": {"set mainly, in r²SCAN at 300 °C, by the": "Ti antisite with a vacancy", "activation energy, eV": {"r²SCAN": 3.14, "PBEsol": 2.95, "RPBE": 2.78, "spread": "0.36 eV, or 12% of their mean size"}, "r²SCAN prefactor, cm²/s": 0.004, "r²SCAN activation volume, in atoms' volumes": 0.81, "log10 of D, in cm²/s": {"100 °C": {"r²SCAN": -44.8, "PBEsol": -43.3, "RPBE": -40.0, "spread": 4.8}, "300 °C": {"r²SCAN": -30.0, "PBEsol": -29.4, "RPBE": -26.9, "spread": 3.1}, "400 °C": {"r²SCAN": -25.9, "PBEsol": -25.5, "RPBE": -23.2, "spread": 2.7}}}, "Ti": {"set mainly, in r²SCAN at 300 °C, by the": "Ti antisite with a vacancy", "activation energy, eV": {"r²SCAN": 3.14, "PBEsol": 2.95, "RPBE": 2.78, "spread": "0.36 eV, or 12% of their mean size"}, "r²SCAN prefactor, cm²/s": 0.001, "r²SCAN activation volume, in atoms' volumes": 0.81, "log10 of D, in cm²/s": {"100 °C": {"r²SCAN": -45.5, "PBEsol": -43.9, "RPBE": -40.6, "spread": 4.9}, "300 °C": {"r²SCAN": -30.6, "PBEsol": -30.0, "RPBE": -27.5, "spread": 3.1}, "400 °C": {"r²SCAN": -26.5, "PBEsol": -26.1, "RPBE": -23.8, "spread": 2.7}}}, "whole formula units": {"set mainly, in r²SCAN at 300 °C, by the": "Si vacancy", "activation energy, eV": {"r²SCAN": 3.6, "PBEsol": 3.56, "RPBE": 3.21, "spread": "0.39 eV, or 11% of their mean size"}, "r²SCAN prefactor, cm²/s": 0.01, "r²SCAN activation volume, in atoms' volumes": 0.99, "log10 of D, in cm²/s": {"100 °C": {"r²SCAN": -50.7, "PBEsol": -50.2, "RPBE": -45.3, "spread": 5.4}, "300 °C": {"r²SCAN": -33.6, "PBEsol": -33.4, "RPBE": -30.2, "spread": 3.4}, "400 °C": {"r²SCAN": -28.9, "PBEsol": -28.8, "RPBE": -26.0, "spread": 2.9}}}}, "along b": {"each carrier's activation energy at its limiting saddle, eV": {"Si vacancy": {"r²SCAN": 1.48, "PBEsol": 1.42, "RPBE": 1.25}, "Ti vacancy": {"r²SCAN": 6.99, "PBEsol": 7.11, "RPBE": 6.45}, "Si antisite with a vacancy": {"r²SCAN": 13.05, "PBEsol": 12.91, "RPBE": 11.91}, "Ti antisite with a vacancy": {"r²SCAN": 1.51, "PBEsol": 1.31, "RPBE": 1.28}, "divacancy": {"r²SCAN": 5.15, "PBEsol": 5.23, "RPBE": 4.69}, "Si interstitial": {"r²SCAN": 7.57, "PBEsol": 7.42, "RPBE": 7.0}}, "Si": {"set mainly, in r²SCAN at 300 °C, by the": "Si vacancy", "activation energy, eV": {"r²SCAN": 1.48, "PBEsol": 1.42, "RPBE": 1.26, "spread": "0.23 eV, or 16% of their mean size"}, "r²SCAN prefactor, cm²/s": 0.0006, "r²SCAN activation volume, in atoms' volumes": 0.46, "log10 of D, in cm²/s": {"100 °C": {"r²SCAN": -23.3, "PBEsol": -22.6, "RPBE": -20.2, "spread": 3.1}, "300 °C": {"r²SCAN": -16.3, "PBEsol": -15.9, "RPBE": -14.2, "spread": 2.1}, "400 °C": {"r²SCAN": -14.3, "PBEsol": -14.0, "RPBE": -12.6, "spread": 1.7}}}, "Ti": {"set mainly, in r²SCAN at 300 °C, by the": "Ti antisite with a vacancy", "activation energy, eV": {"r²SCAN": 1.56, "PBEsol": 1.36, "RPBE": 1.33, "spread": "0.23 eV, or 16% of their mean size"}, "r²SCAN prefactor, cm²/s": 7e-06, "r²SCAN activation volume, in atoms' volumes": 0.3, "log10 of D, in cm²/s": {"100 °C": {"r²SCAN": -26.3, "PBEsol": -24.2, "RPBE": -23.0, "spread": 3.3}, "300 °C": {"r²SCAN": -18.9, "PBEsol": -17.7, "RPBE": -16.7, "spread": 2.2}, "400 °C": {"r²SCAN": -16.9, "PBEsol": -15.9, "RPBE": -15.0, "spread": 1.9}}}, "whole formula units": {"set mainly, in r²SCAN at 300 °C, by the": "Ti antisite with a vacancy", "activation energy, eV": {"r²SCAN": 1.56, "PBEsol": 1.37, "RPBE": 1.33, "spread": "0.23 eV, or 16% of their mean size"}, "r²SCAN prefactor, cm²/s": 1e-05, "r²SCAN activation volume, in atoms' volumes": 0.31, "log10 of D, in cm²/s": {"100 °C": {"r²SCAN": -26.0, "PBEsol": -24.0, "RPBE": -22.7, "spread": 3.3}, "300 °C": {"r²SCAN": -18.6, "PBEsol": -17.5, "RPBE": -16.4, "spread": 2.2}, "400 °C": {"r²SCAN": -16.6, "PBEsol": -15.7, "RPBE": -14.7, "spread": 1.9}}}}, "along c": {"each carrier's activation energy at its limiting saddle, eV": {"Si vacancy": {"r²SCAN": 3.6, "PBEsol": 3.56, "RPBE": 3.21}, "Ti vacancy": {"r²SCAN": 7.46, "PBEsol": 7.58, "RPBE": 6.89}, "Si antisite with a vacancy": {"r²SCAN": 13.32, "PBEsol": 13.34, "RPBE": 12.24}, "Ti antisite with a vacancy": {"r²SCAN": 3.09, "PBEsol": 2.93, "RPBE": 2.74}, "divacancy": {"r²SCAN": 5.82, "PBEsol": 5.87, "RPBE": 5.32}, "Si interstitial": {"r²SCAN": 7.57, "PBEsol": 7.42, "RPBE": 7.0}}, "Si": {"set mainly, in r²SCAN at 300 °C, by the": "Ti antisite with a vacancy", "activation energy, eV": {"r²SCAN": 3.09, "PBEsol": 2.93, "RPBE": 2.74, "spread": "0.36 eV, or 12% of their mean size"}, "r²SCAN prefactor, cm²/s": 0.0005, "r²SCAN activation volume, in atoms' volumes": 0.7, "log10 of D, in cm²/s": {"100 °C": {"r²SCAN": -45.2, "PBEsol": -43.5, "RPBE": -40.2, "spread": 5.0}, "300 °C": {"r²SCAN": -30.5, "PBEsol": -29.6, "RPBE": -27.3, "spread": 3.2}, "400 °C": {"r²SCAN": -26.5, "PBEsol": -25.8, "RPBE": -23.7, "spread": 2.8}}}, "Ti": {"set mainly, in r²SCAN at 300 °C, by the": "Ti antisite with a vacancy", "activation energy, eV": {"r²SCAN": 3.09, "PBEsol": 2.93, "RPBE": 2.73, "spread": "0.36 eV, or 12% of their mean size"}, "r²SCAN prefactor, cm²/s": 0.0001, "r²SCAN activation volume, in atoms' volumes": 0.7, "log10 of D, in cm²/s": {"100 °C": {"r²SCAN": -45.8, "PBEsol": -44.1, "RPBE": -40.9, "spread": 4.9}, "300 °C": {"r²SCAN": -31.1, "PBEsol": -30.2, "RPBE": -27.9, "spread": 3.2}, "400 °C": {"r²SCAN": -27.1, "PBEsol": -26.4, "RPBE": -24.3, "spread": 2.8}}}, "whole formula units": {"set mainly, in r²SCAN at 300 °C, by the": "Si vacancy", "activation energy, eV": {"r²SCAN": 3.6, "PBEsol": 3.56, "RPBE": 3.21, "spread": "0.39 eV, or 11% of their mean size"}, "r²SCAN prefactor, cm²/s": 0.006, "r²SCAN activation volume, in atoms' volumes": 0.99, "log10 of D, in cm²/s": {"100 °C": {"r²SCAN": -50.9, "PBEsol": -50.4, "RPBE": -45.6, "spread": 5.3}, "300 °C": {"r²SCAN": -33.9, "PBEsol": -33.6, "RPBE": -30.4, "spread": 3.5}, "400 °C": {"r²SCAN": -29.2, "PBEsol": -29.0, "RPBE": -26.2, "spread": 3.0}}}}}}, "for reference, copper, calculated alike": {"set mainly, in r²SCAN at 300 °C, by the": "Cu vacancy", "activation energy, eV": {"r²SCAN": 1.96, "PBEsol": 2.07, "RPBE": 1.68, "spread": "0.39 eV, or 20% of their mean size"}, "r²SCAN prefactor, cm²/s": 0.05, "r²SCAN activation volume, in atoms' volumes": 0.83, "log10 of D, in cm²/s": {"100 °C": {"r²SCAN": -27.8, "PBEsol": -29.3, "RPBE": -24.1, "spread": 5.2}, "300 °C": {"r²SCAN": -18.6, "PBEsol": -19.5, "RPBE": -16.1, "spread": 3.4}, "400 °C": {"r²SCAN": -16.0, "PBEsol": -16.8, "RPBE": -13.9, "spread": 2.9}}}, "doubts": ["Some of these results are doubtful; see the notes after them."], "notes_on_the_results": {"doubts": ["It leaves out the Ti interstitial, which could be faster.", "For the Si antisite with a vacancy: The potential's search left paths untried or unsettled that might be lower.", "For the Ti antisite with a vacancy: The search found other magnetic states, lower by up to 0.18 eV in r²SCAN. Their energies are used, but their structures weren't relaxed again. r²SCAN tends to overstate metals' magnetism.", "For the divacancy: One of its main hops, in some method, has a prefactor that is about a hundredfold or more from our hops' median. We haven't tested whether the harmonic approximation holds there, so what it carries may be far off."]}}